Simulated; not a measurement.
{"material": "Fd-3m MgAl₂O₄(111) on Pnma LaBO₃(011)", "family": "junctions of semiconductors and insulators", "design": {"substrate": "LaBO3", "film": "MgAl2O4", "fit": 1}, "method": "One abrupt interface between two stoichiometric slabs in vacuum, at 0 K, with the film strained to the substrate. Indices are on the axes of each space group's standard setting. Each crystal was relaxed beforehand in r²SCAN+rVV10 in VASP. The learned potential PET-MAD ranked its faces and endings, and with D3 chose the arrangement, and but for magnetic metals and some other magnets set the film's thinning and inner displacements and each slab's far face, which DFT holds as they are. r²SCAN+rVV10 in our DFT code (PAW, 480 eV, dipole correction) relaxed up to 6 Å on each side of the interface, and the same atoms of each slab alone, for up to three pairs of endings. The values are those of the pair with the highest work of separation less the cost of its two cuts, which is the potential's less what the bare slabs gain in DFT. Band edges are those of the unstrained bulk crystals in HSE06, plus any spin–orbit shift from r²SCAN in VASP, lined up by the atoms' potentials in each slab's middle, and followed to the interface along any field there.", "check_against_measurements": {"summary": "The valence offsets were compared with published measurements on 103 pairs, whatever face was measured, and the conduction offsets on 40, many of them derived from measured gaps. They were 0.91 and 0.93 eV off (root mean square). Half of the valence offsets were within 0.38 eV, but 19 missed by over 1 eV, and the worst by 3.9 eV. Sorted afterwards, those with a face that is said to be made neutral by a partly filled plane, or with a warning of a field, did no better than predicting no change, and those with a gap of over 6 eV were about 1.2 eV off. The work and the dipole are unchecked. About a fifth of the library was added after this comparison: most of its magnets, ordered alloys and semimetals, every crystal of over 24 atoms, and those with Pr, Nd or a noble gas.", "properties": {"valence offset": {"bar": "missed, with a mean error in a change of 0.92 eV, against a bar of 0.35 and 1.76 for predicting no change", "least_change_taken_as_resolved": "0.95 eV"}, "conduction offset": {"bar": "missed, with a mean error in a change of 0.70 eV, against a bar of 0.35 and 1.42 for predicting no change", "least_change_taken_as_resolved": "0.95 eV"}}}, "known_limit": "Our DFT code often warns that a k-mesh, which is shifted off Γ, lacks the crystal's symmetry. For 107 bulk crystals with that warning, the HSE06 gaps were within 0.1 eV of VASP's. Its effect on the slabs is untested.", "warnings": ["Nothing tests how far the two crystals would react in time, or whether this interface could be grown. Other faces, endings or oxygen contents can give very different values."], "caution": "Some of these results are doubtful; see the notes after them.", "substrate": {"formula": "LaBO3", "space_group": "Pnma", "lattice_lengths_A": [5.806, 5.108, 8.235], "face": "(011)", "cells_in_the_ending": 1, "outer_planes_before_relaxing": "La₂O₂, O₄ at 0.7 Å, B₄ at 1.5 Å, O₄ at 2.2 Å", "on_the_relaxed_bare_face": "each element's outermost atom lies at a depth of 0.0 Å for O, 0.2 Å for La and 1.3 Å for B", "hse06_gap_eV": 6.73, "r2scan_rvv10_gap_without_spin_orbit_coupling_eV": 5.33, "spin_orbit_coupling_included": true, "bare_ionisation_energy_eV": 5.91, "bare_electron_affinity_eV": -0.82}, "film": {"formula": "MgAl2O4", "space_group": "Fd-3m", "lattice_lengths_A": [8.062, 8.062, 8.062], "face": "(111)", "cells_in_the_ending": 2, "outer_planes_before_relaxing": "Al, Mg₂ at 0.6 Å, O₈ at 1.3 Å, Al₆ at 2.3 Å", "on_the_relaxed_bare_face": "each element's outermost atom lies at a depth of 0.0 Å for Al, 0.3 Å for Mg and 0.6 Å for O", "note": "The lattice lengths are the unstrained crystal's, and the bare levels the strained film's.", "hse06_gap_eV": 7.27, "r2scan_rvv10_gap_without_spin_orbit_coupling_eV": 6.22, "spin_orbit_coupling_included": false, "bare_ionisation_energy_eV": 5.27, "bare_electron_affinity_eV": -2.0}, "fit": "2 cells of MgAl₂O₄(111) on 1 of LaBO₃(011), with [1-10] along [100], in 56.3 Å² and 212 atoms; the film is strained by +1.8% and −1.8% in the plane and +0.1% along its normal", "values": {"valence_offset_eV": 0.08, "conduction_offset_eV": 0.62, "work_of_separation_J_per_m2": 2.81, "shortest_distance_across_A": 1.75, "interface_dipole_eV": -0.56, "alignment": "between types I and II, as the two valence edges are nearly level"}, "standard_errors": {}, "definitions": {"valence_offset_eV": "The film's valence edge less the substrate's.", "conduction_offset_eV": "The film's conduction edge less the substrate's.", "work_of_separation_J_per_m2": "The energy to part the interface into two relaxed slabs, with the film still strained.", "shortest_distance_across_A": "The shortest distance between an atom of the substrate and one of the film.", "interface_dipole_eV": "How far joining raises the film's levels against the substrate's, from where a common vacuum level puts them."}, "search": ["the learned potential PET-MAD, with D3's dispersion, relaxed 32 placings, and has a work of separation of 2.77 J/m² for this one", "LaBO₃ ends, before relaxing and in one cell of its face, in La₂O₂, O₄ at 0.7 Å, B₄ at 1.5 Å, O₄ at 2.2 Å", "MgAl₂O₄(111) is made neutral by a partly filled outer plane, and ends, before relaxing and in 2 cells of its face, in Al, Mg₂ at 0.6 Å, O₈ at 1.3 Å, Al₆ at 2.3 Å"], "other_endings": [], "bonding": "shortest distance across 1.75 Å (Al–O, the film's atom first); contacts within 1.17 times their covalent radii and 0.7 Å of both atoms' shortest: Al–O 1.8 per nm² at 1.75 Å, Mg–O 5.3 per nm² at 1.90–2.37 Å, O–La 7.1 per nm² at 2.31–2.72 Å", "structure": {"cell_A": [[5.806, 0.0, 0.0], [0.0, 9.691, 0.0], [0.0, 0.0, 53.76]], "symbols": "La La O O O O O O B B B B O O O O O O La La La La O O O O O O B B B B O O O O O O La La La La O O O O O O B B B B O O O O O O La La La La O O O O O O B B B B O O O O O O La La La La O O O O O O B B B B O O O O O O La La Al Mg Mg O O O O O O O O Al Al Al Al Al Al O O O O O O O O Mg Mg Al Al Mg Mg O O O O O O O O Al Al Al Al Al Al O O O O O O O O Mg Mg Al Al Mg Mg O O O O O O O O Al Al Al Al Al Al O O O O O O O O Mg Mg Al Al Mg Mg O O O O O O O O Al Al Al Al Al Al O O O O O O O O Mg Mg Al", "substrate_atoms": 100, "positions_from_the_learned_potential_A": [[1.47, 2.44, 7.3], [1.44, 7.29, 7.3], [0.73, 4.84, 7.13], [2.17, 9.68, 7.13], [3.38, 6.13, 7.87], [5.33, 1.28, 7.87], [3.38, 3.67, 7.9], [5.33, 8.51, 7.9], [3.38, 4.91, 8.49], [5.33, 0.06, 8.49], [2.36, 9.69, 8.47], [0.54, 4.84, 8.48], [2.37, 1.19, 9.18], [0.53, 6.04, 9.18], [2.34, 8.51, 9.21], [0.57, 3.67, 9.21], [5.26, 0.08, 9.89], [3.45, 4.93, 9.89], [4.33, 2.51, 9.98], [4.38, 7.36, 9.97], [1.51, 5.03, 11.41], [1.4, 0.19, 11.41], [0.53, 7.42, 11.55], [2.37, 2.58, 11.55], [3.48, 8.78, 12.1], [5.23, 3.93, 12.1], [3.41, 6.4, 12.18], [5.3, 1.55, 12.18], [3.39, 7.61, 12.82], [5.32, 2.77, 12.82], [2.42, 2.61, 12.92], [0.49, 7.46, 12.92], [2.39, 3.83, 13.56], [0.51, 8.67, 13.56], [2.33, 1.45, 13.64], [0.57, 6.29, 13.64], [5.3, 2.8, 14.2], [3.41, 7.65, 14.2], [4.32, 5.19, 14.32], [4.39, 0.35, 14.32], [1.49, 7.72, 15.76], [1.41, 2.88, 15.76], [0.51, 0.42, 15.89], [2.39, 5.27, 15.89], [3.48, 1.78, 16.44], [5.23, 6.62, 16.44], [3.41, 9.09, 16.52], [5.3, 4.24, 16.52], [3.39, 0.62, 17.16], [5.32, 5.46, 17.16], [2.42, 5.3, 17.26], [0.49, 0.46, 17.26], [2.39, 6.52, 17.9], [0.51, 1.68, 17.9], [2.33, 4.14, 17.98], [0.57, 8.99, 17.98], [5.3, 5.49, 18.54], [3.41, 0.65, 18.54], [4.32, 7.89, 18.67], [4.39, 3.04, 18.67], [1.49, 0.73, 20.1], [1.41, 5.57, 20.1], [0.51, 3.12, 20.23], [2.39, 7.96, 20.23], [3.48, 4.47, 20.78], [5.23, 9.32, 20.78], [3.41, 2.09, 20.86], [5.3, 6.94, 20.86], [3.39, 3.31, 21.51], [5.32, 8.15, 21.51], [2.42, 8.0, 21.6], [0.49, 3.15, 21.6], [2.39, 9.21, 22.24], [0.51, 4.37, 22.24], [2.33, 6.83, 22.32], [0.57, 1.99, 22.32], [5.29, 8.17, 22.88], [3.43, 3.34, 22.88], [4.3, 0.87, 22.98], [4.4, 5.76, 23.03], [1.53, 3.44, 24.37], [1.41, 8.24, 24.53], [0.48, 5.73, 24.71], [2.35, 1.01, 24.58], [3.45, 7.13, 25.14], [5.23, 2.38, 25.05], [3.41, 4.76, 25.21], [5.3, 0.0, 25.15], [3.51, 5.99, 25.87], [5.41, 1.21, 25.75], [2.37, 1.02, 25.96], [0.54, 5.93, 26.08], [2.38, 2.25, 26.6], [0.48, 7.15, 26.6], [2.27, 9.56, 26.67], [0.77, 4.71, 26.81], [5.52, 1.3, 27.11], [3.79, 5.94, 27.2], [4.29, 3.39, 27.16], [4.44, 8.76, 27.57], [4.15, 2.93, 46.63], [4.15, 6.32, 46.23], [1.25, 1.23, 46.19], [5.7, 6.97, 45.55], [4.15, 4.44, 45.83], [2.6, 6.97, 45.56], [2.82, 2.19, 45.85], [1.25, 9.3, 45.45], [5.48, 2.19, 45.85], [4.15, 9.37, 45.51], [1.25, 4.49, 45.52], [5.69, 3.75, 44.55], [4.15, 1.15, 44.5], [2.62, 3.76, 44.55], [2.69, 8.52, 44.63], [1.25, 6.18, 44.69], [5.61, 8.52, 44.63], [4.15, 2.9, 43.76], [1.25, 7.72, 43.56], [2.55, 5.17, 43.4], [4.15, 7.91, 43.44], [5.75, 5.17, 43.4], [5.41, 0.42, 43.39], [1.25, 2.97, 43.5], [2.89, 0.42, 43.4], [4.15, 6.12, 42.83], [1.25, 1.16, 42.8], [4.15, 9.29, 42.23], [1.25, 4.48, 42.22], [4.15, 2.85, 41.72], [1.25, 7.69, 41.67], [5.77, 3.7, 41.0], [4.15, 1.04, 40.98], [2.53, 3.7, 41.0], [2.87, 8.55, 41.0], [1.25, 5.88, 40.98], [5.43, 8.54, 41.0], [4.15, 6.03, 40.87], [1.25, 1.18, 40.87], [5.6, 0.39, 39.89], [4.15, 7.66, 39.89], [2.7, 0.39, 39.89], [2.7, 5.24, 39.89], [1.25, 2.81, 39.89], [5.6, 5.24, 39.89], [4.15, 9.29, 38.92], [1.25, 4.44, 38.92], [2.53, 1.92, 38.79], [4.15, 4.59, 38.8], [5.77, 1.93, 38.79], [5.43, 6.77, 38.79], [1.25, 9.43, 38.8], [2.87, 6.77, 38.79], [4.15, 2.78, 38.15], [1.25, 7.63, 38.15], [4.15, 6.04, 37.56], [1.25, 1.2, 37.56], [4.15, 9.3, 36.98], [1.25, 4.46, 36.98], [5.77, 0.47, 36.34], [4.15, 7.5, 36.33], [2.53, 0.47, 36.34], [2.87, 5.32, 36.34], [1.25, 2.65, 36.33], [5.43, 5.31, 36.34], [4.15, 2.8, 36.21], [1.25, 7.64, 36.21], [5.6, 6.85, 35.23], [4.15, 4.43, 35.24], [2.7, 6.85, 35.24], [2.7, 2.01, 35.23], [1.25, 9.27, 35.24], [5.6, 2.0, 35.24], [4.15, 6.06, 34.26], [1.25, 1.21, 34.26], [2.53, 8.38, 34.13], [4.15, 1.36, 34.14], [5.77, 8.39, 34.13], [5.43, 3.54, 34.13], [1.25, 6.2, 34.14], [2.87, 3.54, 34.13], [4.15, 9.24, 33.47], [1.24, 4.39, 33.48], [4.14, 2.77, 32.9], [1.26, 7.65, 32.93], [4.15, 6.04, 32.35], [1.24, 1.18, 32.3], [5.77, 6.88, 31.75], [4.12, 4.24, 31.64], [2.54, 6.86, 31.73], [2.86, 2.04, 31.67], [1.27, 9.06, 31.71], [5.41, 2.05, 31.66], [4.16, 9.24, 31.54], [1.22, 4.33, 31.51], [5.55, 3.53, 30.6], [4.17, 1.08, 30.45], [2.69, 3.51, 30.59], [2.68, 8.46, 30.53], [1.24, 6.07, 30.68], [5.65, 8.44, 30.58], [4.12, 2.8, 29.54], [1.26, 7.58, 29.65], [2.5, 5.06, 29.49], [4.18, 7.71, 29.62], [5.69, 5.09, 29.49], [5.56, 0.24, 29.5], [1.19, 2.91, 29.3], [2.86, 0.28, 29.45], [4.07, 5.98, 29.08], [1.3, 1.03, 28.53], [1.19, 4.49, 28.49]], "relaxed_positions_A": [[1.47, 2.44, 7.3], [1.44, 7.29, 7.3], [0.73, 4.84, 7.13], [2.17, 9.68, 7.13], [3.38, 6.13, 7.87], [5.33, 1.28, 7.87], [3.38, 3.67, 7.9], [5.33, 8.51, 7.9], [3.38, 4.91, 8.49], [5.33, 0.06, 8.49], [2.36, 9.69, 8.47], [0.54, 4.84, 8.48], [2.37, 1.19, 9.18], [0.53, 6.04, 9.18], [2.34, 8.51, 9.21], [0.57, 3.67, 9.21], [5.26, 0.08, 9.89], [3.45, 4.93, 9.89], [4.33, 2.51, 9.98], [4.38, 7.36, 9.97], [1.51, 5.03, 11.41], [1.4, 0.19, 11.41], [0.53, 7.42, 11.55], [2.37, 2.58, 11.55], [3.48, 8.78, 12.1], [5.23, 3.93, 12.1], [3.41, 6.4, 12.18], [5.3, 1.55, 12.18], [3.39, 7.61, 12.82], [5.32, 2.77, 12.82], [2.42, 2.61, 12.92], [0.49, 7.46, 12.92], [2.39, 3.83, 13.56], [0.51, 8.67, 13.56], [2.33, 1.45, 13.64], [0.57, 6.29, 13.64], [5.3, 2.8, 14.2], [3.41, 7.65, 14.2], [4.32, 5.19, 14.32], [4.39, 0.35, 14.32], [1.49, 7.72, 15.76], [1.41, 2.88, 15.76], [0.51, 0.42, 15.89], [2.39, 5.27, 15.89], [3.48, 1.78, 16.44], [5.23, 6.62, 16.44], [3.41, 9.09, 16.52], [5.3, 4.24, 16.52], [3.39, 0.62, 17.16], [5.32, 5.46, 17.16], [2.42, 5.3, 17.26], [0.49, 0.46, 17.26], [2.39, 6.52, 17.9], [0.51, 1.68, 17.9], [2.33, 4.14, 17.98], [0.57, 8.99, 17.98], [5.3, 5.49, 18.54], [3.41, 0.65, 18.54], [4.32, 7.89, 18.67], [4.39, 3.04, 18.67], [1.49, 0.73, 20.1], [1.41, 5.57, 20.1], [0.51, 3.12, 20.23], [2.39, 7.96, 20.23], [3.48, 4.47, 20.78], [5.23, 9.32, 20.78], [3.41, 2.09, 20.86], [5.3, 6.94, 20.86], [3.39, 3.31, 21.51], [5.32, 8.15, 21.51], [2.42, 8.0, 21.6], [0.49, 3.15, 21.6], [2.39, 9.21, 22.24], [0.51, 4.37, 22.24], [2.33, 6.83, 22.32], [0.57, 1.99, 22.32], [5.3, 8.18, 22.88], [3.43, 3.35, 22.88], [4.3, 0.87, 22.99], [4.4, 5.76, 23.03], [1.52, 3.44, 24.38], [1.41, 8.25, 24.53], [0.47, 5.72, 24.71], [2.38, 1.01, 24.58], [3.46, 7.16, 25.17], [5.22, 2.39, 25.06], [3.4, 4.79, 25.2], [5.3, 0.0, 25.14], [3.52, 6.0, 25.88], [5.39, 1.21, 25.75], [2.36, 1.04, 25.96], [0.54, 5.93, 26.07], [2.36, 2.28, 26.59], [0.5, 7.16, 26.59], [2.24, 9.59, 26.68], [0.77, 4.71, 26.82], [5.48, 1.28, 27.12], [3.8, 5.93, 27.21], [4.29, 3.4, 27.17], [4.4, 8.75, 27.57], [4.15, 2.92, 46.64], [4.15, 6.31, 46.25], [1.25, 1.22, 46.2], [5.7, 6.96, 45.57], [4.15, 4.43, 45.85], [2.6, 6.96, 45.57], [2.82, 2.18, 45.86], [1.25, 9.29, 45.46], [5.48, 2.18, 45.86], [4.15, 9.36, 45.53], [1.25, 4.48, 45.53], [5.69, 3.74, 44.57], [4.15, 1.14, 44.51], [2.62, 3.75, 44.56], [2.69, 8.51, 44.64], [1.25, 6.17, 44.7], [5.61, 8.51, 44.64], [4.15, 2.89, 43.77], [1.25, 7.71, 43.57], [2.55, 5.16, 43.41], [4.15, 7.9, 43.45], [5.75, 5.16, 43.41], [5.41, 0.4, 43.41], [1.25, 2.96, 43.51], [2.89, 0.41, 43.41], [4.15, 6.1, 42.84], [1.25, 1.15, 42.81], [4.15, 9.28, 42.24], [1.25, 4.46, 42.24], [4.15, 2.84, 41.74], [1.25, 7.68, 41.68], [5.77, 3.69, 41.01], [4.15, 1.03, 41.0], [2.53, 3.69, 41.01], [2.87, 8.54, 41.01], [1.25, 5.87, 41.0], [5.43, 8.53, 41.01], [4.15, 6.02, 40.88], [1.25, 1.17, 40.88], [5.6, 0.38, 39.91], [4.15, 7.65, 39.91], [2.7, 0.38, 39.91], [2.7, 5.23, 39.91], [1.25, 2.8, 39.91], [5.6, 5.22, 39.91], [4.15, 9.28, 38.93], [1.25, 4.43, 38.93], [2.53, 1.91, 38.8], [4.15, 4.58, 38.81], [5.77, 1.92, 38.8], [5.43, 6.76, 38.8], [1.25, 9.42, 38.81], [2.87, 6.76, 38.8], [4.15, 2.77, 38.16], [1.25, 7.62, 38.16], [4.15, 6.03, 37.58], [1.25, 1.19, 37.58], [4.15, 9.29, 36.99], [1.25, 4.45, 36.99], [5.77, 0.46, 36.36], [4.15, 7.49, 36.34], [2.53, 0.46, 36.35], [2.87, 5.31, 36.36], [1.25, 2.64, 36.34], [5.43, 5.3, 36.35], [4.15, 2.79, 36.23], [1.25, 7.63, 36.23], [5.6, 6.84, 35.25], [4.15, 4.42, 35.25], [2.7, 6.84, 35.25], [2.7, 2.0, 35.25], [1.25, 9.26, 35.25], [5.6, 1.99, 35.25], [4.15, 6.05, 34.27], [1.25, 1.2, 34.27], [2.53, 8.37, 34.14], [4.15, 1.35, 34.16], [5.77, 8.38, 34.14], [5.43, 3.53, 34.14], [1.25, 6.19, 34.16], [2.87, 3.53, 34.14], [4.15, 9.23, 33.48], [1.24, 4.38, 33.49], [4.14, 2.76, 32.91], [1.26, 7.64, 32.94], [4.15, 6.03, 32.36], [1.24, 1.17, 32.31], [5.77, 6.87, 31.75], [4.13, 4.23, 31.64], [2.54, 6.86, 31.73], [2.86, 2.03, 31.67], [1.27, 9.05, 31.71], [5.41, 2.04, 31.66], [4.16, 9.23, 31.55], [1.22, 4.32, 31.52], [5.56, 3.52, 30.6], [4.17, 1.07, 30.45], [2.69, 3.5, 30.6], [2.68, 8.45, 30.53], [1.24, 6.06, 30.68], [5.65, 8.43, 30.59], [4.13, 2.79, 29.53], [1.26, 7.57, 29.66], [2.5, 5.05, 29.49], [4.18, 7.7, 29.62], [5.69, 5.08, 29.49], [5.55, 0.23, 29.5], [1.19, 2.9, 29.31], [2.85, 0.27, 29.45], [4.08, 5.97, 29.09], [1.29, 1.02, 28.53], [1.2, 4.49, 28.49]], "largest_force_eV_per_A": 0.056}, "notes_on_the_results": {"warnings": ["The slab of MgAl₂O₄ carries a field, by which its levels are put 0.17 eV lower at the interface than in its middle. The values are less sure for that.", "Alone, the slab of MgAl₂O₄ has states deep in its gap, as a face that isn't fully reconstructed does. Its bare levels, the dipole and the work may therefore be far from a real surface's, and so may the line-up where the crystals hardly bond."]}, "run_times": ["structure search with the learned potential PET-MAD and D3 (212 atoms): 620 s on 16 vCPUs (AMD EPYC).", "r²SCAN+rVV10 potentials and edges of a bulk crystal in our DFT code, 2 runs (14 to 20 atoms): 4 to 9 s each on 16 vCPUs (AMD EPYC).", "HSE06 band edges of a bulk crystal in our DFT code, 2 runs (14 to 20 atoms): 11 to 14 s each on 16 vCPUs (AMD EPYC, Intel Xeon).", "r²SCAN+rVV10 relaxation of a slab in our DFT code, 3 runs (100 to 212 atoms): 58 to 516 s each on 16 vCPUs (AMD EPYC, Intel Xeon).", "r²SCAN+rVV10 single point of a slab in our DFT code, 3 runs (100 to 212 atoms): 48 to 226 s each on 16 vCPUs (Intel Xeon)."]}